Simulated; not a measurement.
{"subject": "Diffusion of Cl along the Σ5 (210)[001] symmetric tilt boundary of Ir (fcc)", "series": ["Solutes and the host's own atoms diffusing along the Σ5 (210)[001] symmetric tilt boundary of Ir (fcc), in which the moving element changes", "Diffusion of Cl along grain boundaries of Ir (fcc), in which the boundary changes", "Diffusion of Cl along the Σ5 (210)[001] symmetric tilt boundary of metals, in which the host changes"], "method": "Plane-wave PAW r²SCAN, at a cutoff of 570 eV, with no spin–orbit coupling, zero-point energy, tunnelling or entropy. The periodic cell has 150 sites and one defect, 8.6 Å from its images. Its size is fixed, as are the atoms at its second boundary, 13.3 Å away. The perfect crystal's cell has 108 sites, and meshes that are about as dense. A learned potential proposed the defect's forms and the hops between them, some of several atoms at once, within about 4.5 Å of the boundary. An optimiser of ours then relaxed on r²SCAN's forces the forms that might be lowest, and the forms and saddles of the lowest routes, aiming at 0.03 eV/Å, on 5 k-points and with a Gaussian smearing of 0.25 eV. Those runs had no spin. It passed by those of the host's hops that the potential, corrected by the case's DFT results, put about 0.3 eV or more under their route's top. Hops in which atoms pass from site to site in a ring round the cell were left out. Each relaxed hop was traced from end to end, in steps that move no atom by more than about 1 Å, so a short one may have no points but its ends and its top. No frequencies were calculated. Each energy is a single point on 25 k-points, with a search for lower electronic states, extrapolated from a smearing of 0.15 eV. There the program solves a few k-points and interpolates to the rest, and the search's trials take a coarser mesh. The other methods are such single points on r²SCAN's deciding structures, on 25 k-points, scaled to their own volume of Ir: PBEsol (390 eV, lengths × 0.9959) and RPBE (390 eV, lengths × 1.011). Lengths, charges and moments are r²SCAN's. A route is a chain of hops that carries Cl on without end, at least partly along the named direction, and its migration barrier is its highest point over that defect's lowest form. A guest and its vacancy or extra atom travel together, within about half the cell's width, so routes on which they part are left out. Each activation energy counts from the lowest state in its own cell, so where the boundary binds the mover it can have a higher one than the crystal and still carry more. An activation energy adds the cost of forming that defect from the lowest state of Cl in the same cell, with the host's atoms taken from or given to the perfect crystal.", "known_errors": "In random cases without a gap, a second search, twice as hard and on another potential, changed the easiest direction's value by 0.03 eV on average (2% of the mean value), and by over 0.1 eV in 4 of 32, and the other direction's by 0.02 eV on average (1% of the mean value), and by over 0.1 eV in 3 of 32. In tests, mostly of metals' grain boundaries, a new search in a cell of about twice the area changed the easiest direction's value by 0.15 eV on average (8% of the mean value), and by over 0.1 eV in 7 of 12, and the other direction's by 0.13 eV on average (6% of the mean value), and by over 0.1 eV in 3 of 11. One ordered boundary or interface at 0 K isn't a real one, which is more disordered and has many routes.", "lab_check": "This sort missed its lab check, of activation energies in metals. Differences between guests in one metal were off by 0.41 eV, or 148% of their measured size. Differences between metals' self-diffusion were off by 0.50 eV, or 54% of their measured size. Most guests' measurements are of the triple product, which includes segregation, and were compared with the route's top over the guest in the perfect crystal. The median of three of our higher-energy boundaries stood for a polycrystal. Each was taken in its easiest direction, though a real polycrystal needs the harder ones too.", "clean_boundary": {"method": "r²SCAN", "crystal": "fcc", "sigma": 5, "disorientation_deg": 36.87, "energy_J_m2": 1.634, "excess_volume_A": 0.4, "work_of_separation_J_m2": 5.07, "roomiest_hole_radius_A": 2.25, "roomiest_hole_radius_in_the_bulk_A": 1.92, "repeat_in_coincidence_cells": 1, "found_by": "A search of 5,099 trials on interatomic potentials, ranked by the learned PET-MAD, varied the grains' slide, the boundary's number of atoms and its repeat, at the crystal's composition. r²SCAN relaxed the lowest candidates, and this is the lowest of those that ended soundly, or the simplest that ties with it."}, "in_the_perfect_crystal": [{"defect": "Cl on a site", "searched": {"PET-MAD": {"starts": 5, "forms": 1}, "r²SCAN": {"forms": 1}}, "forms": [{"form": "A", "Cl": {"neighbours_A": {"Ir": [2.34, 2.34, 2.34]}, "next_atom_beyond_those_A": 2.84, "Voronoi_volume_A3": 14.7, "from_the_nearest_Ir_site_A": 0.6, "Bader_charge_e": -0.31}, "over_the_lowest_form_eV": {"r²SCAN": 0.0}}], "lowest_form_over_the_lowest_state_of_Cl_here_eV": {"r²SCAN": 0.2, "PBEsol": 0.0, "RPBE": 0.1}}, {"defect": "Cl in place of Ir, with one Ir vacancy", "searched": {"PET-MAD": {"starts": 26, "forms": 10, "paths": 221}, "r²SCAN": {"forms": 2, "paths": 1, "further_tops_looked_at": 5}}, "forms": [{"form": "A", "Cl": {"neighbours_A": {"Ir": [2.4, 2.4, 2.4, 2.4]}, "next_atom_beyond_those_A": 3.08, "Voronoi_volume_A3": 17.7, "from_the_nearest_Ir_site_A": 1.36, "Bader_charge_e": -0.37}, "emptiest_Ir_site_before_it_was_emptied": {"neighbours_A": {"Ir": [2.72, 2.72, 2.72, 2.72, 2.72, 2.72, 2.72, 2.72, 2.72, 2.72, 2.72, 2.72]}, "next_atom_beyond_those_A": 3.84, "Voronoi_volume_A3": 14.2}, "nearest_atom_to_that_site_now_A": 1.36, "Cl_to_that_A": 1.36, "over_the_lowest_form_eV": {"r²SCAN": 0.0}}, {"form": "B", "Cl": {"neighbours_A": {"Ir": [2.32, 2.35, 2.37]}, "next_atom_beyond_those_A": 2.79, "Voronoi_volume_A3": 14.8, "from_the_nearest_Ir_site_A": 0.63, "Bader_charge_e": -0.32}, "emptiest_Ir_site_before_it_was_emptied": {"neighbours_A": {"Ir": [2.72, 2.72, 2.72, 2.72, 2.72, 2.72, 2.72, 2.72, 2.72, 2.72, 2.72, 2.72]}, "next_atom_beyond_those_A": 3.84, "Voronoi_volume_A3": 14.2}, "nearest_atom_to_that_site_now_A": 2.52, "Cl_to_that_A": 4.37, "over_the_lowest_form_eV": {"r²SCAN": 1.72}}], "lowest_form_over_the_lowest_state_of_Cl_here_eV": {"r²SCAN": 0.0, "PBEsol": 0.2, "RPBE": 0.0}, "main_hops": [{"hop": 1, "between_forms": ["A", "B"], "atoms_that_move_A": [["Ir", 2.63], ["Cl", 1.42]], "Cl_at_the_top": {"neighbours_A": {"Ir": [2.35, 2.39, 2.46, 2.46, 2.53]}, "next_atom_beyond_those_A": 3.03, "Voronoi_volume_A3": 16.0, "Bader_charge_e": -0.35}, "top_over_its_two_ends_eV": {"r²SCAN": [3.19, 1.47]}, "top_over_the_lowest_form_eV": {"r²SCAN": 3.19}}], "lowest_route_in_any_direction": {"hops_in_a_repeat": 6, "repeat_A": 2.72, "highest_hop": 1, "migration_barrier_eV": {"r²SCAN": 3.19, "PBEsol": 3.26, "RPBE": 2.98}}}, {"defect": "Cl as an interstitial, or on a site beside an interstitial Ir atom", "not_calculated": "The learned potential put this defect's forms, and any routes that it found, over 1 eV above another's."}], "at_the_boundary": [{"defect": "Cl on a site", "searched": {"PET-MAD": {"starts": 26, "forms": 10}, "r²SCAN": {"forms": 1}}, "forms": [{"form": "A", "Cl": {"height_A": 0.03, "neighbours_A": {"Ir": [2.42, 2.42, 2.42, 2.42]}, "next_atom_beyond_those_A": 3.09, "Voronoi_volume_A3": 17.8, "from_the_nearest_Ir_site_A": 0.86, "Bader_charge_e": -0.35}, "over_the_lowest_form_eV": {"r²SCAN": 0.0}}], "lowest_form_over_the_lowest_state_of_Cl_here_eV": {"r²SCAN": 0.25, "PBEsol": 0.06, "RPBE": 0.25}}, {"defect": "Cl in place of Ir, with one Ir vacancy", "searched": {"PET-MAD": {"starts": 224, "forms": 215, "paths": 1021}, "r²SCAN": {"forms": 13, "paths": 13, "further_tops_looked_at": 18}}, "forms": [{"form": "A", "Cl": {"height_A": 0.52, "neighbours_A": {"Ir": [2.28, 2.45, 2.45]}, "next_atom_beyond_those_A": 3.08, "Voronoi_volume_A3": 20.3, "from_the_nearest_Ir_site_A": 1.15, "Bader_charge_e": -0.37}, "emptiest_Ir_site_before_it_was_emptied": {"height_A": 1.23, "neighbours_A": {"Ir": [2.41, 2.62, 2.62, 2.63, 2.64, 2.69, 2.69, 2.81, 2.87, 2.87]}, "next_atom_beyond_those_A": 3.68, "Voronoi_volume_A3": 15.0}, "nearest_atom_to_that_site_now_A": 1.66, "Cl_to_that_A": 1.66, "over_the_lowest_form_eV": {"r²SCAN": 0.0}}, {"form": "B", "Cl": {"height_A": 0.46, "neighbours_A": {"Ir": [2.28, 2.45, 2.45]}, "next_atom_beyond_those_A": 3.07, "Voronoi_volume_A3": 20.3, "from_the_nearest_Ir_site_A": 1.14, "Bader_charge_e": -0.37}, "emptiest_Ir_site_before_it_was_emptied": {"height_A": 1.17, "neighbours_A": {"Ir": [2.41, 2.62, 2.62, 2.62, 2.64, 2.69, 2.69, 2.83, 2.85, 2.85]}, "next_atom_beyond_those_A": 3.68, "Voronoi_volume_A3": 14.9}, "nearest_atom_to_that_site_now_A": 1.69, "Cl_to_that_A": 1.69, "over_the_lowest_form_eV": {"r²SCAN": 0.03}}, {"form": "C", "Cl": {"height_A": 0.03, "neighbours_A": {"Ir": [2.36, 2.45, 2.45, 2.86]}, "next_atom_beyond_those_A": 3.36, "Voronoi_volume_A3": 20.7, "from_the_nearest_Ir_site_A": 1.62, "Bader_charge_e": -0.35}, "emptiest_Ir_site_before_it_was_emptied": {"height_A": 1.17, "neighbours_A": {"Ir": [2.41, 2.62, 2.62, 2.62, 2.64, 2.69, 2.69, 2.83, 2.85, 2.85]}, "next_atom_beyond_those_A": 3.68, "Voronoi_volume_A3": 14.9}, "nearest_atom_to_that_site_now_A": 1.63, "Cl_to_that_A": 1.63, "over_the_lowest_form_eV": {"r²SCAN": 0.23}}, {"form": "D", "Cl": {"height_A": 0.53, "neighbours_A": {"Ir": [2.33, 2.33, 2.4]}, "next_atom_beyond_those_A": 3.11, "Voronoi_volume_A3": 19.6, "from_the_nearest_Ir_site_A": 1.15, "Bader_charge_e": -0.36}, "emptiest_Ir_site_before_it_was_emptied": {"height_A": 1.17, "neighbours_A": {"Ir": [2.41, 2.62, 2.62, 2.62, 2.64, 2.69, 2.69, 2.83, 2.85, 2.85]}, "next_atom_beyond_those_A": 3.68, "Voronoi_volume_A3": 14.9}, "nearest_atom_to_that_site_now_A": 1.71, "Cl_to_that_A": 1.71, "over_the_lowest_form_eV": {"r²SCAN": 0.55}}, {"form": "E", "Cl": {"height_A": 0.54, "neighbours_A": {"Ir": [2.25, 2.38, 2.43, 2.51]}, "next_atom_beyond_those_A": 3.11, "Voronoi_volume_A3": 17.5, "from_the_nearest_Ir_site_A": 1.35, "Bader_charge_e": -0.37}, "emptiest_Ir_site_before_it_was_emptied": {"height_A": 1.23, "neighbours_A": {"Ir": [2.41, 2.62, 2.62, 2.63, 2.64, 2.69, 2.69, 2.81, 2.87, 2.87]}, "next_atom_beyond_those_A": 3.68, "Voronoi_volume_A3": 15.0}, "nearest_atom_to_that_site_now_A": 2.01, "Cl_to_that_A": 3.98, "host_atoms_well_off_their_sites": 1, "over_the_lowest_form_eV": {"r²SCAN": 1.41}}, {"form": "F", "Cl": {"height_A": 1.05, "neighbours_A": {"Ir": [2.27, 2.37, 2.37]}, "next_atom_beyond_those_A": 2.95, "Voronoi_volume_A3": 16.9, "from_the_nearest_Ir_site_A": 0.93, "Bader_charge_e": -0.36}, "emptiest_Ir_site_before_it_was_emptied": {"height_A": 1.17, "neighbours_A": {"Ir": [2.41, 2.62, 2.62, 2.62, 2.64, 2.69, 2.69, 2.83, 2.85, 2.85]}, "next_atom_beyond_those_A": 3.68, "Voronoi_volume_A3": 14.9}, "nearest_atom_to_that_site_now_A": 2.22, "Cl_to_that_A": 3.08, "over_the_lowest_form_eV": {"r²SCAN": 1.67}}, {"form": "G", "Cl": {"height_A": 0.86, "neighbours_A": {"Ir": [2.27, 2.33, 2.37, 2.4]}, "next_atom_beyond_those_A": 2.9, "Voronoi_volume_A3": 16.1, "from_the_nearest_Ir_site_A": 0.93, "Bader_charge_e": -0.38}, "emptiest_Ir_site_before_it_was_emptied": {"height_A": 1.23, "neighbours_A": {"Ir": [2.41, 2.62, 2.62, 2.63, 2.64, 2.69, 2.69, 2.81, 2.87, 2.87]}, "next_atom_beyond_those_A": 3.68, "Voronoi_volume_A3": 15.0}, "nearest_atom_to_that_site_now_A": 2.21, "Cl_to_that_A": 4.43, "over_the_lowest_form_eV": {"r²SCAN": 1.87}}, {"form": "H", "Cl": {"height_A": 0.82, "neighbours_A": {"Ir": [2.24, 2.3, 2.32, 2.46]}, "next_atom_beyond_those_A": 3.0, "Voronoi_volume_A3": 16.2, "from_the_nearest_Ir_site_A": 0.92, "Bader_charge_e": -0.39}, "emptiest_Ir_site_before_it_was_emptied": {"height_A": 1.9, "neighbours_A": {"Ir": [2.63, 2.69, 2.69, 2.73, 2.74, 2.74, 2.75, 2.77, 2.77, 2.8, 2.8]}, "next_atom_beyond_those_A": 3.74, "Voronoi_volume_A3": 15.5}, "nearest_atom_to_that_site_now_A": 2.66, "Cl_to_that_A": 3.37, "over_the_lowest_form_eV": {"r²SCAN": 2.27}}], "lowest_form_over_the_lowest_state_of_Cl_here_eV": {"r²SCAN": 0.0, "PBEsol": 0.0, "RPBE": 0.0}, "main_hops": [{"hop": 1, "between_forms": ["D", "G"], "atoms_that_move_A": [["Ir", 2.38]], "Ir_at_the_top": {"height_A": 0.69, "neighbours_A": {"Cl": [2.35], "Ir": [2.4, 2.43, 2.49]}, "next_atom_beyond_those_A": 2.87, "Voronoi_volume_A3": 17.4, "Bader_charge_e": 0.16}, "top_over_its_two_ends_eV": {"r²SCAN": [1.56, 0.24]}, "top_over_the_lowest_form_eV": {"r²SCAN": 2.11}}, {"hop": 2, "between_forms": ["E", "C"], "atoms_that_move_A": [["Ir", 2.53], ["Ir", 2.46], ["Cl", 1.1]], "Cl_at_the_top": {"height_A": 0.02, "neighbours_A": {"Ir": [2.27, 2.29, 2.34, 2.4]}, "next_atom_beyond_those_A": 3.36, "Voronoi_volume_A3": 17.2, "Bader_charge_e": -0.38}, "top_over_its_two_ends_eV": {"r²SCAN": [0.71, 1.88]}, "top_over_the_lowest_form_eV": {"r²SCAN": 2.11}}, {"hop": 3, "between_forms": ["one that isn't listed", "one that isn't listed"], "atoms_that_move_A": [["Ir", 1.87]], "Ir_at_the_top": {"height_A": 0.84, "neighbours_A": {"Ir": [2.38, 2.45, 2.51], "Cl": [2.42]}, "next_atom_beyond_those_A": 2.81, "Voronoi_volume_A3": 16.9, "Bader_charge_e": 0.13}, "top_over_the_lowest_form_eV": {"r²SCAN": 2.54}}, {"hop": 4, "between_forms": ["C", "one that isn't listed"], "atoms_that_move_A": [["Ir", 2.7]], "Ir_at_the_top": {"height_A": 0.03, "neighbours_A": {"Cl": [2.17], "Ir": [2.35, 2.35]}, "next_atom_beyond_those_A": 2.99, "Voronoi_volume_A3": 18.8, "Bader_charge_e": 0.22}, "top_over_the_lowest_form_eV": {"r²SCAN": 2.63}}, {"hop": 5, "between_forms": ["F", "H"], "atoms_that_move_A": [["Cl", 2.48]], "Cl_at_the_top": {"height_A": 0.41, "neighbours_A": {"Ir": [2.17, 2.26, 2.28, 2.5]}, "next_atom_beyond_those_A": 2.92, "Voronoi_volume_A3": 17.8, "Bader_charge_e": -0.39}, "top_over_its_two_ends_eV": {"r²SCAN": [0.96, 0.36]}, "top_over_the_lowest_form_eV": {"r²SCAN": 2.63}}], "lowest_route_along_[001]": {"hops_in_a_repeat": 10, "repeat_A": {"[001]": 3.85, "[1-20]": 0.0}, "highest_hop": 2, "migration_barrier_eV": {"r²SCAN": 2.11, "PBEsol": 2.14, "RPBE": 2.07}}, "lowest_route_along_[1-20]": {"hops_in_a_repeat": 9, "repeat_A": {"[001]": 1.92, "[1-20]": 4.3}, "highest_hop": 5, "migration_barrier_eV": {"r²SCAN": 2.63, "PBEsol": 2.75, "RPBE": 2.46}}}, {"defect": "Cl as an interstitial, or on a site beside an interstitial Ir atom", "searched": {"PET-MAD": {"starts": 157, "forms": 45, "paths": 1324}, "r²SCAN": {"forms": 11, "paths": 7, "further_tops_looked_at": 21}}, "forms": [{"form": "A", "Cl": {"height_A": 0.04, "neighbours_A": {"Ir": [2.22, 2.27, 2.28, 2.35, 2.37]}, "next_atom_beyond_those_A": 3.1, "Voronoi_volume_A3": 13.8, "from_the_nearest_Ir_site_A": 1.64, "Bader_charge_e": -0.41}, "over_the_lowest_form_eV": {"r²SCAN": 0.0}}, {"form": "B", "Cl": {"height_A": 0.03, "neighbours_A": {"Ir": [2.17, 2.33, 2.33, 2.38, 2.4]}, "next_atom_beyond_those_A": 2.88, "Voronoi_volume_A3": 14.3, "from_the_nearest_Ir_site_A": 1.17, "Bader_charge_e": -0.37}, "host_atoms_well_off_their_sites": 1, "over_the_lowest_form_eV": {"r²SCAN": 0.81}}, {"form": "C", "Cl": {"height_A": 1.14, "neighbours_A": {"Ir": [2.21, 2.26, 2.26, 2.39, 2.63]}, "next_atom_beyond_those_A": 3.14, "Voronoi_volume_A3": 14.6, "from_the_nearest_Ir_site_A": 1.16, "Bader_charge_e": -0.4}, "Ir_atom_farthest_off_a_site": {"height_A": 0.67, "neighbours_A": {"Ir": [2.32, 2.41, 2.5, 2.53], "Cl": [2.39]}, "next_atom_beyond_those_A": 3.02, "Voronoi_volume_A3": 15.8, "from_the_nearest_Ir_site_A": 1.38}, "Cl_to_that_A": 2.39, "host_atoms_well_off_their_sites": 2, "over_the_lowest_form_eV": {"r²SCAN": 1.11}}], "lowest_form_over_the_lowest_state_of_Cl_here_eV": {"r²SCAN": 1.31, "PBEsol": 0.98, "RPBE": 1.34}, "main_hops": [{"hop": 1, "between_forms": ["A", "A"], "atoms_that_move_A": [["Cl", 1.58]], "Cl_at_the_top": {"height_A": 0.04, "neighbours_A": {"Ir": [2.24, 2.24]}, "next_atom_beyond_those_A": 2.59, "Voronoi_volume_A3": 13.4, "Bader_charge_e": -0.44}, "top_over_its_two_ends_eV": {"r²SCAN": [0.88, 0.88]}, "top_over_the_lowest_form_eV": {"r²SCAN": 0.88}}, {"hop": 2, "between_forms": ["C", "one that isn't listed"], "atoms_that_move_A": [["Ir", 1.99], ["Ir", 0.97]], "Ir_at_the_top": {"height_A": 0.81, "neighbours_A": {"Cl": [2.23], "Ir": [2.38, 2.44, 2.64, 2.68, 2.7]}, "next_atom_beyond_those_A": 3.01, "Voronoi_volume_A3": 14.9, "Bader_charge_e": 0.08}, "top_over_the_lowest_form_eV": {"r²SCAN": 1.38}}, {"hop": 3, "between_forms": ["C", "B"], "atoms_that_move_A": [["Cl", 1.42], ["Ir", 1.39], ["Ir", 0.98]], "Cl_at_the_top": {"height_A": 0.86, "neighbours_A": {"Ir": [2.19, 2.21, 2.28, 2.37, 2.6]}, "next_atom_beyond_those_A": 3.18, "Voronoi_volume_A3": 14.6, "Bader_charge_e": -0.39}, "top_over_its_two_ends_eV": {"r²SCAN": [0.33, 0.64]}, "top_over_the_lowest_form_eV": {"r²SCAN": 1.44}}], "lowest_route_along_[001]": {"hops_in_a_repeat": 2, "repeat_A": {"[001]": 3.84, "[1-20]": 0.0}, "highest_hop": 1, "migration_barrier_eV": {"r²SCAN": 0.88, "PBEsol": 0.68, "RPBE": 0.68}}, "lowest_route_along_[1-20]": {"hops_in_a_repeat": 6, "repeat_A": {"[001]": 1.92, "[1-20]": 4.3}, "highest_hop": 3, "migration_barrier_eV": {"r²SCAN": 1.44, "PBEsol": 1.59, "RPBE": 1.3}}}], "result": {"in the perfect crystal": {"carried_in_r²SCAN_by": "Cl in place of Ir, with one Ir vacancy", "activation_energy_eV": {"r²SCAN": 3.19, "PBEsol": 3.47, "RPBE": 2.98}}, "along [001]": {"carried_in_r²SCAN_by": "Cl in place of Ir, with one Ir vacancy", "activation_energy_eV": {"r²SCAN": 2.11, "PBEsol": 1.66, "RPBE": 2.02}}, "along [1-20]": {"carried_in_r²SCAN_by": "Cl in place of Ir, with one Ir vacancy", "activation_energy_eV": {"r²SCAN": 2.63, "PBEsol": 2.57, "RPBE": 2.46}}, "segregation_energy_eV_negative_if_bound": {"r²SCAN": -2.05, "PBEsol": -1.85, "RPBE": -2.0}, "easiest_top_over_the_lowest_state_in_the_perfect_crystal_eV": {"r²SCAN": 0.06, "PBEsol": -0.19, "RPBE": 0.02}, "easiest_direction_less_the_perfect_crystal_eV": {"r²SCAN": -1.08, "PBEsol": -1.81, "RPBE": -0.96}, "agreement": "The methods agree on the sign. In r²SCAN, PBEsol and RPBE the activation energy is lower along the boundary. They span 0.85 eV, or 47% of the largest.", "with_the_segregation_energy_counted": {"about": "That difference plus the segregation energy is the change in the activation energy of the flux of Cl, while it's dilute and in equilibrium with the perfect crystal. A strongly bound one soon fills its sites, and then gains less.", "easiest_direction_less_the_perfect_crystal_eV": {"r²SCAN": -3.13, "PBEsol": -3.66, "RPBE": -2.96}, "agreement": "The methods agree on the sign. In r²SCAN, PBEsol and RPBE that flux has a lower activation energy along the boundary. They span 0.70 eV, or 19% of the largest."}, "log10_rates": {"about": "The common logarithm of (kT/h) exp(−E/kT), per second, with that activation energy as E. The prefactor is assumed, and entropies and correlation are left out, so it may be off by a few powers of ten.", "at_100_C": {"easiest direction": {"r²SCAN": -15.6, "PBEsol": -9.5, "RPBE": -14.4, "spread": 6.1}, "perfect crystal": {"r²SCAN": -30.2, "PBEsol": -34.0, "RPBE": -27.4, "spread": 6.6}}, "at_400_C": {"easiest direction": {"r²SCAN": -2.7, "PBEsol": 0.7, "RPBE": -2.0, "spread": 3.4}, "perfect crystal": {"r²SCAN": -10.7, "PBEsol": -12.8, "RPBE": -9.2, "spread": 3.6}}}}, "structures": {"of": "Cl in place of Ir, with one Ir vacancy, at the boundary, relaxed in r²SCAN", "cell_A": [[9.6125, 4.2988, 0.0], [0.0, 8.5976, 0.0], [0.0, 0.0, 26.6006]], "boundary_at_z_A": 13.3, "symbols": "Ir Ir Ir Ir Ir Ir Ir Ir Ir Ir Ir Ir Ir Ir Ir Ir Ir Ir Ir Ir Ir Ir Ir Ir Ir Ir Ir Ir Ir Ir Ir Ir Ir Ir Ir Ir Ir Ir Ir Ir Ir Ir Ir Ir Ir Ir Ir Ir Ir Ir Ir Ir Ir Ir Ir Ir Ir Ir Ir Ir Ir Ir Ir Ir Ir Ir Ir Ir Ir Ir Ir Ir Ir Ir Ir Ir Ir Ir Ir Ir Ir Ir Ir Ir Ir Ir Ir Ir Ir Ir Ir Ir Ir Ir Ir Ir Ir Ir Ir Ir Ir Ir Ir Ir Ir Ir Ir Ir Ir Ir Ir Ir Ir Ir Ir Ir Ir Ir Ir Ir Ir Ir Ir Ir Ir Ir Ir Ir Ir Ir Ir Ir Ir Ir Ir Ir Ir Ir Ir Ir Ir Ir Ir Ir Ir Ir Ir Ir Cl", "lowest_form_A": [[3.84, 0.48, 1.17], [3.84, 3.02, 1.84], [3.84, 3.0, 24.7], [3.84, 0.45, 25.37], [1.92, 2.21, 26.58], [5.77, 4.78, 1.17], [5.77, 7.32, 1.84], [5.77, 7.3, 24.7], [5.77, 4.75, 25.37], [3.84, 6.51, 26.58], [7.69, 9.08, 1.17], [7.69, 11.62, 1.84], [7.69, 11.59, 24.7], [7.69, 9.05, 25.37], [5.77, 10.81, 26.58], [9.61, 4.78, 1.17], [9.61, 7.32, 1.84], [9.61, 7.3, 24.7], [9.61, 4.75, 25.37], [7.69, 6.51, 26.58], [11.54, 9.08, 1.17], [11.54, 11.62, 1.84], [11.54, 11.59, 24.7], [11.54, 9.05, 25.37], [9.61, 10.81, 26.58], [1.92, 1.3, 2.75], [1.92, 3.86, 3.64], [3.84, 2.17, 4.46], [1.92, 0.45, 5.33], [1.92, 3.04, 6.25], [3.85, 1.33, 7.01], [3.84, 3.91, 7.94], [1.92, 2.21, 8.83], [3.84, 0.5, 9.6], [3.8, 3.05, 10.56], [1.92, 1.32, 11.4], [3.86, 2.08, 13.29], [1.92, 3.71, 14.36], [1.92, 1.22, 15.1], [3.83, 2.95, 16.01], [3.84, 0.41, 16.93], [1.92, 2.12, 17.74], [3.84, 3.84, 18.61], [3.85, 1.26, 19.52], [1.92, 2.97, 20.3], [1.92, 0.39, 21.2], [3.84, 2.12, 22.08], [1.92, 3.82, 22.89], [1.92, 1.27, 23.78], [3.84, 5.6, 2.76], [3.84, 8.17, 3.64], [5.77, 6.47, 4.46], [3.85, 4.75, 5.34], [3.85, 7.33, 6.22], [5.78, 5.64, 7.03], [5.77, 8.22, 7.92], [3.85, 6.5, 8.78], [5.76, 4.78, 9.6], [5.77, 7.34, 10.5], [3.87, 5.64, 11.32], [3.87, 8.2, 12.08], [5.75, 6.37, 13.31], [3.86, 8.07, 14.46], [3.89, 5.55, 15.21], [5.78, 7.26, 16.05], [5.78, 4.7, 16.95], [3.84, 6.41, 17.76], [5.77, 8.14, 18.62], [5.77, 5.56, 19.53], [3.84, 7.27, 20.31], [3.84, 4.69, 21.2], [5.77, 6.42, 22.08], [3.84, 8.12, 22.9], [3.84, 5.57, 23.78], [5.77, 9.9, 2.75], [5.77, 12.47, 3.65], [7.69, 10.77, 4.46], [5.77, 9.05, 5.33], [5.76, 11.64, 6.23], [7.68, 9.94, 7.03], [7.69, 12.52, 7.92], [5.76, 10.8, 8.78], [7.69, 9.08, 9.6], [7.68, 11.64, 10.5], [5.78, 9.93, 11.4], [5.74, 12.47, 12.07], [7.71, 10.67, 13.31], [5.77, 12.39, 14.47], [5.78, 9.85, 15.15], [7.68, 11.56, 16.05], [7.68, 9.0, 16.95], [5.76, 10.71, 17.76], [7.69, 12.44, 18.62], [7.69, 9.86, 19.53], [5.77, 11.57, 20.31], [5.77, 8.99, 21.21], [7.69, 10.72, 22.08], [5.77, 12.42, 22.9], [5.77, 9.87, 23.79], [7.69, 5.6, 2.75], [7.69, 8.17, 3.65], [9.61, 6.47, 4.46], [7.69, 4.75, 5.33], [7.69, 7.34, 6.23], [9.61, 5.63, 7.01], [9.62, 8.21, 7.94], [7.69, 6.5, 8.78], [9.62, 4.8, 9.6], [9.65, 7.34, 10.56], [7.68, 5.63, 11.4], [7.72, 8.17, 12.07], [9.6, 6.38, 13.29], [7.69, 8.09, 14.47], [7.68, 5.55, 15.15], [9.62, 7.25, 16.01], [9.62, 4.7, 16.93], [7.7, 6.41, 17.76], [9.62, 8.14, 18.62], [9.61, 5.56, 19.52], [7.69, 7.27, 20.31], [7.69, 4.69, 21.21], [9.61, 6.42, 22.08], [7.69, 8.12, 22.89], [7.69, 5.57, 23.79], [9.61, 9.9, 2.76], [9.61, 12.47, 3.64], [11.54, 10.76, 4.47], [9.61, 9.04, 5.34], [9.61, 11.63, 6.22], [11.53, 9.93, 7.03], [11.54, 12.53, 7.89], [9.61, 10.8, 8.78], [11.54, 9.1, 9.62], [11.54, 11.7, 10.48], [9.58, 9.94, 11.32], [9.59, 12.5, 12.08], [9.6, 12.37, 14.46], [9.57, 9.85, 15.21], [11.54, 11.56, 16.02], [11.54, 9.0, 16.87], [9.62, 10.71, 17.76], [11.54, 12.44, 18.63], [11.54, 9.85, 19.49], [9.61, 11.57, 20.31], [9.61, 8.99, 21.21], [11.54, 10.71, 22.08], [9.61, 12.42, 22.9], [9.61, 9.87, 23.78], [1.92, 5.35, 12.78]], "top_of_the_easiest_route_A": [[3.84, 0.48, 1.17], [3.84, 3.02, 1.84], [3.84, 3.0, 24.7], [3.84, 0.45, 25.37], [1.92, 2.21, 26.58], [5.77, 4.78, 1.17], [5.77, 7.32, 1.84], [5.77, 7.3, 24.7], [5.77, 4.75, 25.37], [3.84, 6.51, 26.58], [7.69, 9.08, 1.17], [7.69, 11.62, 1.84], [7.69, 11.59, 24.7], [7.69, 9.05, 25.37], [5.77, 10.81, 26.58], [9.61, 4.78, 1.17], [9.61, 7.32, 1.84], [9.61, 7.3, 24.7], [9.61, 4.75, 25.37], [7.69, 6.51, 26.58], [11.54, 9.08, 1.17], [11.54, 11.62, 1.84], [11.54, 11.59, 24.7], [11.54, 9.05, 25.37], [9.61, 10.81, 26.58], [1.93, 1.28, 2.76], [1.93, 3.84, 3.64], [3.85, 2.13, 4.48], [1.92, 0.4, 5.35], [1.94, 2.98, 6.24], [3.86, 1.25, 7.05], [3.86, 3.86, 7.92], [1.93, 2.1, 8.82], [3.86, 0.36, 9.68], [3.86, 2.9, 10.45], [1.91, 1.27, 11.38], [3.47, 2.76, 13.05], [1.73, 3.97, 14.33], [1.84, 1.41, 15.13], [3.81, 3.07, 15.95], [3.82, 0.51, 16.85], [1.93, 2.21, 17.72], [3.83, 3.93, 18.6], [3.84, 1.33, 19.49], [1.92, 3.03, 20.29], [1.91, 0.44, 21.2], [3.84, 2.15, 22.06], [1.92, 3.85, 22.88], [1.92, 1.29, 23.78], [3.85, 5.59, 2.76], [3.85, 8.14, 3.66], [5.77, 6.44, 4.46], [3.85, 4.71, 5.34], [3.85, 7.28, 6.25], [5.78, 5.57, 7.04], [5.77, 8.13, 7.94], [3.86, 6.4, 8.84], [5.78, 4.71, 9.58], [5.74, 7.26, 10.56], [3.28, 5.05, 11.79], [3.85, 7.41, 12.5], [6.01, 6.31, 13.27], [3.84, 5.76, 14.96], [5.74, 7.36, 16.01], [5.72, 4.82, 16.91], [3.82, 6.52, 17.66], [5.74, 8.21, 18.6], [5.75, 5.63, 19.51], [3.83, 7.33, 20.28], [3.84, 4.74, 21.19], [5.76, 6.46, 22.08], [3.84, 8.14, 22.88], [3.84, 5.58, 23.78], [5.77, 9.88, 2.76], [5.77, 12.44, 3.64], [7.7, 10.73, 4.46], [5.78, 9.0, 5.34], [5.77, 11.58, 6.23], [7.7, 9.86, 7.03], [7.7, 12.44, 7.91], [5.78, 10.7, 8.78], [7.71, 8.99, 9.6], [7.7, 11.59, 10.48], [5.88, 9.86, 11.34], [5.72, 12.44, 12.02], [7.7, 10.75, 13.27], [5.8, 12.49, 14.46], [5.85, 9.93, 15.23], [7.67, 11.69, 16.08], [7.68, 9.08, 16.95], [5.73, 10.81, 17.74], [7.67, 12.52, 18.62], [7.68, 9.94, 19.5], [5.76, 11.63, 20.3], [5.76, 9.04, 21.2], [7.68, 10.76, 22.08], [5.76, 12.45, 22.89], [5.76, 9.89, 23.78], [7.69, 5.59, 2.75], [7.7, 8.14, 3.65], [9.62, 6.44, 4.46], [7.7, 4.7, 5.33], [7.7, 7.28, 6.23], [9.62, 5.57, 7.03], [9.64, 8.14, 7.93], [7.71, 6.42, 8.78], [9.63, 4.7, 9.61], [9.68, 7.27, 10.55], [7.71, 5.55, 11.37], [7.75, 8.07, 12.06], [9.62, 6.39, 13.24], [7.69, 8.18, 14.47], [7.69, 5.64, 15.18], [9.6, 7.38, 16.05], [9.62, 4.8, 16.94], [7.68, 6.5, 17.77], [9.61, 8.22, 18.61], [9.6, 5.64, 19.51], [7.68, 7.34, 20.3], [7.68, 4.74, 21.21], [9.61, 6.46, 22.08], [7.69, 8.16, 22.89], [7.69, 5.59, 23.79], [9.62, 9.88, 2.76], [9.62, 12.44, 3.65], [11.54, 10.73, 4.48], [9.62, 9.0, 5.33], [9.62, 11.58, 6.25], [11.55, 9.86, 7.05], [11.55, 12.42, 7.95], [9.62, 10.7, 8.8], [11.54, 8.98, 9.65], [11.6, 11.53, 10.6], [9.57, 9.86, 11.38], [9.6, 12.41, 12.06], [11.25, 10.71, 13.33], [9.59, 12.52, 14.48], [9.53, 9.97, 15.16], [11.54, 11.69, 15.98], [11.54, 9.11, 16.85], [9.61, 10.8, 17.75], [11.54, 12.52, 18.6], [11.53, 9.93, 19.48], [9.6, 11.64, 20.3], [9.61, 9.04, 21.2], [11.53, 10.76, 22.07], [9.6, 12.45, 22.89], [9.61, 9.89, 23.78], [4.62, 0.79, 13.32]]}, "run_times": ["search for forms and paths on the learned potential PET-MAD, 26 runs (107 to 151 atoms): 2 to 2,211 s each on 8 vCPUs (AMD EPYC, Intel Xeon).", "search for forms and paths on the learned potential PET-MAD, 2 runs (149 to 151 atoms): 5,905 to 6,672 s each on 16 vCPUs (Intel Xeon).", "r²SCAN relaxations of forms, paths and saddles in the DFT code, 66 runs (149 to 151 atoms): 116 to 4,199 s each on 16 vCPUs (AMD EPYC, AMD EPYC 9755, Intel Xeon, Intel Xeon 6975P-C).", "r²SCAN single point, with a search for lower electronic states, in the DFT code, 14 runs (149 to 150 atoms): 1,254 to 3,605 s each on 16 vCPUs (AMD EPYC, AMD EPYC 9755, Intel Xeon, Intel Xeon 6975P-C, Intel Xeon Platinum 8488C).", "PBEsol stresses of the perfect crystal, for its lattice, in the DFT code (1 atoms): 5 s on 16 vCPUs (AMD EPYC).", "PBEsol single point, with a search for lower electronic states, in the DFT code, 11 runs (108 to 151 atoms): 23 to 33 s each on one H100.", "RPBE stresses of the perfect crystal, for its lattice, in the DFT code (1 atoms): 5 s on 16 vCPUs (AMD EPYC).", "RPBE single point, with a search for lower electronic states, in the DFT code, 11 runs (108 to 151 atoms): 20 to 45 s each on one H100.", "r²SCAN single point, with a search for lower electronic states, in the DFT code, 10 runs (107 to 151 atoms): 40 to 82 s each on one H100.", "r²SCAN single point, with a search for lower electronic states, in the DFT code, 2 runs (108 to 150 atoms): 49 to 64 s each on one H200.", "PBEsol single point, with a search for lower electronic states, in the DFT code (150 atoms): 26 s on one H200.", "RPBE single point, with a search for lower electronic states, in the DFT code (150 atoms): 27 s on one H200.", "r²SCAN relaxations of forms, paths and saddles in the DFT code, 6 runs (107 to 108 atoms): 305 to 2,623 s each on 8 vCPUs (AMD EPYC, Intel Xeon).", "PBEsol single point, with a search for lower electronic states, in the DFT code, 3 runs (107 to 108 atoms): 110 to 126 s each on 16 vCPUs (AMD EPYC).", "RPBE single point, with a search for lower electronic states, in the DFT code, 3 runs (107 to 108 atoms): 113 to 550 s each on 16 vCPUs (AMD EPYC, Intel Xeon)."]}